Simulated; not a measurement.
{"series": "The 180° wall on (010), with the tetragonal pattern kept and the polar layers in register, moving so that each oxygen stays within its own tetrahedron of cations, with Ta in place of a cation paired with N in place of O, neutral, at (0, 0, 0) and (0.25, −0.25, 0.25) of the non-polar parent's cell, in a supercell of 216 sites", "what_changes": "the crystal", "about": "These values are gathered from the members' own records, and the series may have further members that aren't given here. A pair of members is compared in the methods that have both. The methods disagree on it if two put it in opposite orders, each by more than any stated margin, and it's otherwise too close to tell if one is within that margin. Signs are counted likewise. A percentage is null where the mean size is within the margin. Agreement between methods doesn't show that they're right.", "quantities": [{"quantity": "the defect's binding energy to the wall, in eV", "methods_and_checks": ["Plane-wave PAW DFT at 0 K in the DFT code. The structures are r²SCAN+rVV10's, and the other methods are single points on those, scaled to their own lattices. No measured binding energy was found. In cells of 1.5 to 2.25 times the area, those of 54 cases in wurtzites changed on average by 7% of their mean size (one more took another form), three in PbTiO₃ by 27% and nine in HfO₂ by 23%."], "members": [{"member": "HfO₂", "r²SCAN+rVV10": 0.107, "r²SCAN": 0.102, "PBEsol": 0.101, "LDA": 0.108, "HSE06": 0.106}, {"member": "Hf₀.₅Zr₀.₅O₂ (ordered, in planes that alternate along c)", "note": "At 1 of its places the flat wall was no minimum, and all or part of it moved with no barrier.", "r²SCAN+rVV10": 0.138, "r²SCAN": 0.13, "PBEsol": 0.135, "LDA": 0.15, "HSE06": 0.133}], "agreement": {"margin": 0.02, "all methods": {"on_each_member's_sign": {"agree": 2, "disagree": 0}, "on_each_pair's_order": {"agree": 1, "disagree": 0}}, "r²SCAN against r²SCAN+rVV10": {"on_each_member's_sign": {"agree": 2, "disagree": 0}, "on_each_pair's_order": {"agree": 1, "disagree": 0}, "mean_difference": -0.0065, "mean_absolute_difference_as_percent_of_the_mean_size": 5.3, "mean_absolute_difference_in_changes_between_members_as_percent_of_their_mean_size": 9.7}, "PBEsol against r²SCAN+rVV10": {"on_each_member's_sign": {"agree": 2, "disagree": 0}, "on_each_pair's_order": {"agree": 1, "disagree": 0}, "mean_difference": -0.0045, "mean_absolute_difference_as_percent_of_the_mean_size": 3.7, "mean_absolute_difference_in_changes_between_members_as_percent_of_their_mean_size": 9.7}, "LDA against r²SCAN+rVV10": {"on_each_member's_sign": {"agree": 2, "disagree": 0}, "on_each_pair's_order": {"agree": 1, "disagree": 0}, "mean_difference": 0.0065, "mean_absolute_difference_as_percent_of_the_mean_size": 5.3, "mean_absolute_difference_in_changes_between_members_as_percent_of_their_mean_size": 35.5}, "HSE06 against r²SCAN+rVV10": {"on_each_member's_sign": {"agree": 2, "disagree": 0}, "on_each_pair's_order": {"agree": 1, "disagree": 0}, "mean_difference": -0.003, "mean_absolute_difference_as_percent_of_the_mean_size": 2.4, "mean_absolute_difference_in_changes_between_members_as_percent_of_their_mean_size": 12.9}}}, {"quantity": "the highest climb to pass the defect, in the harder direction, less the clean wall's barrier, in eV", "methods_and_checks": ["Plane-wave PAW DFT at 0 K in the DFT code. The structures are r²SCAN+rVV10's, and the other methods are single points on those, scaled to their own lattices. These barriers are for a periodic cell, and none has been checked against a measurement. In AlN eight defects' effects on one changed by 100% of their mean size, on average, in a cell of twice the area."], "members": [{"member": "HfO₂", "note": "Switching carries one part of the defect along, and a wall that leaves it behind wasn't calculated. The LDA's value may leave out a well halfway through the step.", "r²SCAN+rVV10": 0.592, "r²SCAN": 0.577, "PBEsol": 0.559, "LDA": 0.582, "HSE06": 0.598}, {"member": "Hf₀.₅Zr₀.₅O₂ (ordered, in planes that alternate along c)", "note": "At 1 of its places the flat wall was no minimum, and all or part of it moved with no barrier. Switching carries one part of the defect along, and a wall that leaves it behind wasn't calculated. The LDA's value may leave out a well halfway through the step.", "r²SCAN+rVV10": 0.543, "r²SCAN": 0.528, "PBEsol": 0.526, "LDA": 0.564, "HSE06": 0.544}], "agreement": {"margin": 0.02, "all methods": {"on_each_member's_sign": {"agree": 2, "disagree": 0}, "on_each_pair's_order": {"agree": 0, "disagree": 0, "too_close_to_tell": 1}}, "r²SCAN against r²SCAN+rVV10": {"on_each_member's_sign": {"agree": 2, "disagree": 0}, "on_each_pair's_order": {"agree": 1, "disagree": 0}, "mean_difference": -0.015, "mean_absolute_difference_as_percent_of_the_mean_size": 2.6, "mean_absolute_difference_in_changes_between_members_as_percent_of_their_mean_size": 0.0}, "PBEsol against r²SCAN+rVV10": {"on_each_member's_sign": {"agree": 2, "disagree": 0}, "on_each_pair's_order": {"agree": 1, "disagree": 0}, "mean_difference": -0.025, "mean_absolute_difference_as_percent_of_the_mean_size": 4.4, "mean_absolute_difference_in_changes_between_members_as_percent_of_their_mean_size": 32.7}, "LDA against r²SCAN+rVV10": {"on_each_member's_sign": {"agree": 2, "disagree": 0}, "on_each_pair's_order": {"agree": 0, "disagree": 0, "too_close_to_tell": 1}, "mean_difference": 0.0055, "mean_absolute_difference_as_percent_of_the_mean_size": 2.7, "mean_absolute_difference_in_changes_between_members_as_percent_of_their_mean_size": 63.3}, "HSE06 against r²SCAN+rVV10": {"on_each_member's_sign": {"agree": 2, "disagree": 0}, "on_each_pair's_order": {"agree": 1, "disagree": 0}, "mean_difference": 0.0035, "mean_absolute_difference_as_percent_of_the_mean_size": 0.6, "mean_absolute_difference_in_changes_between_members_as_percent_of_their_mean_size": 10.2}}}]}